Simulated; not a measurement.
{"formula": "LaMoO4F", "space_group": "P2_1/c", "property": "effective masses", "method": {"name": "r²SCAN without spin–orbit coupling or phonons, as the bare bands' conductivity masses, averaged over each edge's carriers at 300 K", "program": "The DFT code and BoltzTraP2 26.3.1"}, "notes": ["A carrier's mass is the harmonic mean over directions.", "The distance to the next band is the least at one k-point, among the states within 0.1 eV of the edge.", "Coordinates of k are in the reciprocal axes of the conventional cell.", "The remaining notes are on the crystal's structure and ground state.", "In a wide-gap oxide of Ti, V, Nb, Ta, Mo or W, the gap in r²SCAN is typically 0 to 15% below the measured edge of absorption, by our tests."], "caution": "Some of these results are doubtful; see the notes after them.", "structure": {"cell": {"a": 5.408, "b": 12.803, "c": 6.997, "beta": 112.05}, "sites": [["La", "4e", 0.137, 0.0567, 0.2985], ["Mo", "4e", 0.4235, 0.141, 0.8697], ["O", "4e", 0.2014, 0.0677, 0.9571], ["O", "4e", 0.2762, 0.6525, 0.4218], ["O", "4e", 0.3085, 0.2325, 0.29], ["O", "4e", 0.4874, 0.0692, 0.6716], ["F", "4e", 0.0549, 0.598, 0.9619]], "relaxed_in": "r²SCAN", "starting_structure": "a guess, made by putting other elements into another crystal's structure, and relaxing or resizing it with learned potentials"}, "values": {"electron_mass_mₑ": 4.3, "electron_masses_by_direction_mₑ": {"at 7° from [10−1]": 2.9, "at 8° from [101]": 3.0, "along b": 39}, "electron_density_of_states_mass_mₑ": 6.5, "effective_density_of_conduction_states_at_300_K_per_cm3": 4.1e+20, "conduction_bottom_at": "zone-boundary point k = (0, 0, 0.5)", "distance_to_the_next_conduction_band_eV": 0.0, "hole_mass_mₑ": 5.7, "hole_masses_by_direction_mₑ": {"at 21° from the normal to the bc plane": 3.6, "along b": 4.5, "at 8° from [10−1]": 39}, "hole_density_of_states_mass_mₑ": 7.6, "effective_density_of_valence_states_at_300_K_per_cm3": 5.3e+20, "valence_top_at": "zone-boundary point k = (0.5, 0, 0)", "distance_to_the_next_valence_band_eV": 0.0}, "ground_state": {"method": "r²SCAN", "program": "dft", "energy_above_hull_meV_per_atom": 9, "magnetic_order": "none"}, "notes_on_the_results": {"notes": ["Two bands meet at the conduction bottom, to within 5 meV."], "on_the_method": {"known_error": "We have no test on bands as narrow as its electrons' and holes', whose masses depend strongly on the functional, and whose real carriers often hop as small polarons."}}, "run_times": {"this_property": ["r²SCAN single point with band energies, 6 runs (28 atoms, 24 k-points): from 15 s (bands at 44 k-points) to 49 s (bands at 320 k-points) on 16 vCPUs (AMD EPYC), summing to 3.2 min.", "r²SCAN single point with band energies (28 atoms, 24 k-points, bands at 1 k-point): 17 s on 4 vCPUs (AMD EPYC).", "BoltzTraP2, band interpolation and Boltzmann transport (28 atoms, 18 bands, 563 irreducible k-points): 32 s on 4 vCPUs (AMD EPYC).", "Together these used 55 vCPU-minutes."]}}